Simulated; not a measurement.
{"subject": "Segregation of Ar to the Σ13 (320)[001] symmetric tilt boundary of Cu (fcc)", "series": ["Guests at the Σ13 (320)[001] symmetric tilt boundary of Cu (fcc), in which the guest changes", "Ar at the grain boundaries of Cu (fcc), in which the boundary changes", "Ar at the Σ13 (320)[001] symmetric tilt boundary of fcc metals, in which the host changes"], "method": "Plane-wave PAW r²SCAN, at a cutoff of 450 eV, with no spin–orbit coupling, zero-point energy or entropy. The periodic cell has 150 sites and one guest for every 0.69 nm² of the boundary, 8.4 Å from its images. Its size is fixed, and its second boundary, whose atoms are held, is 12.6 Å away. The learned potential PET-MAD proposed forms at the boundary from 58 starts. r²SCAN relaxed 7 of those forms, mostly the likeliest to be lowest. The perfect crystal, in a cell of 108 sites, was searched likewise. The starts had the guest both on sites and in holes, and an atom that it replaces goes to the perfect crystal. A guest beside a vacancy wasn't tried, and a large one may lie lower there. Relaxations ran to 0.015 eV/Å, looser than the program's default, on 6 k-points with a Gaussian smearing of 0.25 eV. Each energy is a single point on 35 k-points, at a smearing of 0.15 eV, with a search for lower electronic states, extrapolated to no smearing. In those the program solves a few k-points and interpolates to the rest, which isn't its default, and the search's trials take a coarser mesh. The other cells' meshes are about as dense. The other methods are such single points on r²SCAN's lowest structures, scaled to their own volume of Cu: PBEsol (360 eV, lengths × 0.9964) and RPBE (360 eV, lengths × 1.0269). Neighbours are an element's atoms up to 1.25 times as far as its nearest. A segregation energy is a form's energy less that of the guest's lowest form in the perfect crystal, so a negative one means that the boundary binds it. Whether the guest would dissolve or precipitate isn't tested.", "known_errors": "In our tests on 14 cases in metals, twice the area moved the lowest segregation energy by 0.04 eV on average (6% of the mean size, and at most 0.20 eV), and the change in the work of separation by 0.05 eV on average (5% of the mean size, and at most 0.39 eV). Harder searches on other potentials found a form over 0.05 eV lower, in the bulk or at the boundary, in none of 40 random cases, and on the faces in 1 of 40.", "lab_check": "This sort missed its lab check, of segregation energies in metals. Differences between guests' enthalpies in one metal were off by 0.43 eV, or 139% of their measured size. The median of three of our higher-energy boundaries stood for a polycrystal. Ours is the lowest site's energy at 0 K, while a measurement is made hot, and averages over many sites.", "clean_boundary": {"method": "r²SCAN", "crystal": "fcc", "sigma": 13, "disorientation_deg": 22.62, "energy_J_m2": 0.842, "excess_volume_A": 0.23, "work_of_separation_J_m2": 3.01, "roomiest_hole_radius_A": 1.97, "roomiest_hole_radius_in_the_bulk_A": 1.79, "repeat_in_coincidence_cells": 1, "found_by": "A search of 3,648 trials on interatomic potentials, ranked by the learned PET-MAD, varied the grains' slide, the boundary's number of atoms and its repeat, at the crystal's composition. r²SCAN relaxed the lowest candidates, and this is the lowest of those that ended soundly, or the simplest that ties with it. Another form lies within 3% of its energy."}, "in_the_perfect_crystal": [{"form": "in place of Cu", "r²SCAN": {"site_without_the_guest": {"neighbours": "12 Cu at a mean 2.53 Å", "Voronoi_volume_A3": 11.4}, "guest_to_neighbours_A": {"Cu": [2.67, 2.67, 2.67, 2.67, 2.67, 2.67, 2.67, 2.67, 2.67, 2.67, 2.67, 2.67]}, "guest_Voronoi_volume_A3": 13.5, "largest_move_of_the_host_A": 0.14, "guest_Bader_charge_e": -0.15}}], "at_the_boundary": [{"form": "in place of Cu, on the plane (the roomiest site)", "such_places_per_nm2": 4.34, "r²SCAN": {"site_without_the_guest": {"neighbours": "13 Cu at a mean 2.68 Å", "Voronoi_volume_A3": 13.4}, "guest_to_neighbours_A": {"Cu": [2.7, 2.7, 2.8, 2.8, 2.8, 2.8, 2.86, 2.86, 2.86, 2.86, 3.0, 3.0, 3.03]}, "guest_Voronoi_volume_A3": 16.3, "largest_move_of_the_host_A": 0.26, "guest_Bader_charge_e": -0.12, "segregation_energy_eV": -1.61}}, {"form": "in place of Cu, 1.1 Å from the plane", "such_places_per_nm2": 8.68, "r²SCAN": {"site_without_the_guest": {"neighbours": "11 Cu at a mean 2.56 Å", "Voronoi_volume_A3": 12.5}, "guest_off_that_site_A": 0.65, "guest_to_neighbours_A": {"Cu": [2.48, 2.61, 2.61, 2.64, 2.64, 2.85, 2.85, 3.03, 3.1]}, "guest_Voronoi_volume_A3": 15.7, "largest_move_of_the_host_A": 0.43, "guest_Bader_charge_e": -0.12, "segregation_energy_eV": -1.37}}, {"form": "in place of Cu, 2.4 Å from the plane", "such_places_per_nm2": 8.68, "r²SCAN": {"site_without_the_guest": {"neighbours": "12 Cu at a mean 2.55 Å", "Voronoi_volume_A3": 11.8}, "guest_off_that_site_A": 0.64, "guest_to_neighbours_A": {"Cu": [2.59, 2.76, 2.76, 2.78, 2.79, 2.79, 2.85, 2.86, 2.93, 2.97, 2.97, 3.01, 3.07]}, "guest_Voronoi_volume_A3": 16.2, "largest_move_of_the_host_A": 1.28, "guest_Bader_charge_e": -0.12, "segregation_energy_eV": -1.21}}, {"form": "on a site of Cu, whose atom it has pushed into a hole, on the plane", "such_places_per_nm2": 4.34, "r²SCAN": {"site_without_the_guest": {"neighbours": "13 Cu at a mean 2.68 Å", "Voronoi_volume_A3": 13.4}, "guest_off_that_site_A": 0.52, "guest_to_neighbours_A": {"Cu": [2.58, 2.58, 2.65, 2.65, 2.65, 2.84, 2.84, 2.93, 3.06, 3.06, 3.08, 3.08, 3.2]}, "guest_Voronoi_volume_A3": 15.8, "largest_move_of_the_host_but_for_the_pushed_atom_A": 0.49, "guest_Bader_charge_e": -0.12, "segregation_energy_eV": -1.11}}, {"form": "near a site of Cu, whose atom it has pushed into a hole, 1.2 Å from the plane", "such_places_per_nm2": 8.68, "r²SCAN": {"site_without_the_guest": {"neighbours": "11 Cu at a mean 2.56 Å", "Voronoi_volume_A3": 12.5}, "guest_off_that_site_A": 0.8, "guest_to_neighbours_A": {"Cu": [2.66, 2.72, 2.77, 2.81, 2.83, 2.84, 2.9, 2.96, 3.08, 3.21, 3.23, 3.26, 3.3, 3.31, 3.31]}, "guest_Voronoi_volume_A3": 17.7, "largest_move_of_the_host_but_for_the_pushed_atom_A": 2.22, "guest_Bader_charge_e": -0.1, "segregation_energy_eV": -1.11}}, {"form": "in place of Cu, 0.7 Å from the plane", "such_places_per_nm2": 8.68, "r²SCAN": {"site_without_the_guest": {"neighbours": "12 Cu at a mean 2.56 Å", "Voronoi_volume_A3": 11.8}, "guest_off_that_site_A": 1.0, "guest_to_neighbours_A": {"Cu": [2.42, 2.46, 2.71, 2.71, 2.86, 2.87, 2.9, 2.91]}, "guest_Voronoi_volume_A3": 16.4, "largest_move_of_the_host_A": 0.71, "guest_Bader_charge_e": -0.12, "segregation_energy_eV": -1.06}}, {"form": "in place of Cu, 0.8 Å from the plane (the tightest site)", "such_places_per_nm2": 8.68, "r²SCAN": {"site_without_the_guest": {"neighbours": "10 Cu at a mean 2.46 Å", "Voronoi_volume_A3": 11.3}, "guest_off_that_site_A": 0.72, "guest_to_neighbours_A": {"Cu": [2.28, 2.44, 2.49, 2.5, 2.76]}, "guest_Voronoi_volume_A3": 15.1, "largest_move_of_the_host_A": 0.48, "guest_Bader_charge_e": -0.13, "segregation_energy_eV": -0.92}}], "lowest_form": {"segregation_energy_eV": {"r²SCAN": -1.61, "PBEsol": -1.48, "RPBE": -1.48}, "agreement": "The methods agree on the sign. In r²SCAN, PBEsol and RPBE the boundary binds the guest. They span 0.13 eV, or 8% of the largest."}, "cohesion": {"method": "The cell is parted at the weakest cut that was found for the clean boundary (others may be as weak) by 13 Å of vacuum, with a dipole correction, and relaxed. The change in the work of separation is the guest's energy on the faces less that in its lowest form at the boundary (Rice and Wang's measure), so a positive one strengthens it and a negative one embrittles it. This is ideal brittle parting, with no plasticity, and it matters only as far as the guest gathers there. r²SCAN relaxed 12 of the potential's forms on the faces.", "lab_check": "This sort passed its lab check, of the sign of a guest's effect on cohesion in metals. Most of those measurements are loose, and the size of the change is unchecked.", "with_the_guest_in_its_lowest_form_on_or_just_under_either_face": {"form": "added, 3.1 Å beyond the outermost plane of a face", "r²SCAN": {"guest_to_neighbours_A": {"Cu": [3.08]}, "largest_move_of_the_host_A": 0.01, "guest_Bader_charge_e": -0.01, "change_in_work_function_eV": -0.19, "segregation_energy_eV": -6.05}, "change_in_work_of_separation_eV_per_guest": {"r²SCAN": -4.44, "PBEsol": -4.37, "RPBE": -4.26}, "at_this_coverage": {"r²SCAN": {"J_m2": -1.03, "percent_of_the_clean_work": -34.2}}, "agreement": "The methods agree on the sign. In r²SCAN, PBEsol and RPBE it lowers the work of separation of the boundary. They span 0.18 eV, or 4% of the largest."}, "with_the_guest_left_where_that_cut_finds_it": {"form": "2.2 Å beyond the outermost plane of a face, with one Cu site left empty 2.6 Å away", "r²SCAN": {"site_without_the_guest": {"neighbours": "7 Cu at a mean 2.48 Å"}, "guest_off_that_site_A": 2.64, "guest_to_neighbours_A": {"Cu": [3.59, 3.88, 4.29, 4.31, 4.43, 4.43, 4.45, 4.46]}, "largest_move_of_the_host_A": 0.11, "guest_Bader_charge_e": -0.03, "change_in_work_function_eV": -0.05, "segregation_energy_eV": -5.77}, "change_in_work_of_separation_eV_per_guest": {"r²SCAN": -4.16, "PBEsol": -4.06, "RPBE": -4.06}, "at_this_coverage": {"r²SCAN": {"J_m2": -0.96, "percent_of_the_clean_work": -32.0}}, "agreement": "The methods agree on the sign. In r²SCAN, PBEsol and RPBE it lowers the work of this parting, which isn't the easiest. They span 0.10 eV, or 2% of the largest."}}, "structure": {"about": "The lowest form at the boundary, relaxed in r²SCAN, in Å, from the guest outwards. The boundary is normal to z.", "cell": [[5.363, 6.446, 0.0], [-5.363, 6.446, 0.0], [0.0, 0.0, 25.242]], "atoms": "Ar 0.00 0.00 0.00; Cu 0.00 -2.42 1.19; Cu 0.00 -2.42 -1.19; Cu 1.81 -0.79 -1.98; Cu -1.82 -0.79 1.98; Cu 1.82 -0.79 1.98; Cu -1.82 -0.79 -1.98; Cu 1.83 1.72 -1.37; Cu -1.83 1.72 1.37; Cu 1.83 1.72 1.37; Cu -1.83 1.72 -1.37; Cu 0.00 0.71 2.91; Cu 0.00 0.71 -2.91; Cu 0.00 3.03 0.00; Cu 3.55 0.15 0.00; Cu -3.56 0.15 0.00; Cu 0.00 -1.75 3.48; Cu 0.00 -1.75 -3.49; Cu 0.00 3.16 -2.45; Cu 0.00 3.16 2.45; Cu 1.79 -3.65 0.00; Cu -1.79 -3.65 0.00; Cu 1.79 -3.29 -2.50; Cu -1.79 -3.29 2.50; Cu 1.79 -3.29 2.50; Cu -1.80 -3.29 -2.50; Cu 3.60 0.66 -2.77; Cu -3.60 0.66 2.76; Cu 3.60 0.67 2.77; Cu -3.60 0.66 -2.77; Cu 1.84 4.22 -1.14; Cu -1.84 4.22 1.14; Cu 1.84 4.22 1.14; Cu -1.84 4.22 -1.14; Cu -1.80 -0.28 4.38; Cu 1.80 -0.28 4.38; Cu 1.80 -0.28 -4.39; Cu -1.80 -0.28 -4.39; Cu -1.79 2.16 3.88; Cu 1.79 2.16 -3.88; Cu 1.79 2.16 3.88; Cu -1.79 2.16 -3.88; Cu 0.00 -4.85 1.27; Cu 0.00 -4.85 -1.27; Cu 3.60 -1.78 -3.49; Cu -3.60 -1.78 3.48; Cu 3.60 -1.78 3.49; Cu -3.60 -1.77 -3.49; Cu 0.00 1.19 5.36; Cu 0.00 1.19 -5.36; Cu 0.00 -4.28 3.85; Cu 0.00 -4.28 -3.85; Cu 0.00 5.65 1.76; Cu 0.00 5.65 -1.76; Cu 1.79 -2.77 4.92; Cu 1.79 -2.77 -4.93; Cu -1.79 -2.77 4.93; Cu -1.79 -2.77 -4.93; Cu 0.00 -1.27 5.91; Cu 0.00 -1.27 -5.91; Cu 0.00 3.67 4.93; Cu 0.00 3.66 -4.93; Cu 3.59 1.19 5.30; Cu 3.59 1.19 -5.30; Cu -3.59 1.19 5.30; Cu -3.59 1.19 -5.30; Cu 3.58 -1.27 -5.90; Cu -3.59 -1.28 5.89; Cu 3.58 -1.27 5.90; Cu -3.59 -1.27 -5.90; Cu -1.80 0.20 6.81; Cu 1.80 0.20 6.81; Cu 1.80 0.20 -6.81; Cu -1.80 0.20 -6.81; Cu -1.79 2.69 6.35; Cu 1.79 2.69 6.35; Cu -1.79 2.69 -6.36; Cu 1.79 2.69 -6.36; Cu 0.00 -3.75 6.34; Cu 0.00 -3.75 -6.34; Cu 0.00 6.16 4.32; Cu 0.00 6.16 -4.32; Cu 1.79 -2.25 7.39; Cu -1.79 -2.25 7.39; Cu 1.79 -2.25 -7.39; Cu -1.79 -2.25 -7.39; Cu 0.00 1.70 7.78; Cu 0.00 1.70 -7.79; Cu 0.00 -0.78 8.37; Cu 0.00 -0.78 -8.37; Cu 0.00 4.19 7.39; Cu 0.00 4.19 -7.39; Cu 3.58 1.70 7.76; Cu -3.58 1.70 7.76; Cu 3.58 1.70 -7.76; Cu -3.58 1.70 -7.77; Cu -3.58 -0.78 8.36; Cu 3.58 -0.78 8.36; Cu 3.58 -0.78 -8.36; Cu -3.58 -0.78 -8.36; Cu 0.00 -6.24 6.79; Cu 0.00 -6.24 -6.79; Cu 0.00 -3.22 8.82; Cu 0.00 -3.23 -8.82; Cu 1.79 0.69 9.20; Cu -1.79 0.69 9.20; Cu 1.79 0.69 -9.20; Cu -1.79 0.69 -9.20; Cu -1.79 3.22 8.83; Cu 1.79 3.22 8.83; Cu -1.79 3.22 -8.83; Cu 1.79 3.22 -8.83; Cu 1.79 -1.73 9.92; Cu -1.79 -1.73 9.92; Cu 1.79 -1.73 -9.92; Cu -1.79 -1.73 -9.92; Cu 0.00 2.22 10.19; Cu 0.00 2.22 -10.19; Cu 0.00 -5.75 9.20; Cu 0.00 -5.75 -9.20; Cu 0.00 -0.30 10.88; Cu 0.00 -0.30 -10.89; Cu 0.00 4.72 9.92; Cu 0.00 4.72 -9.92; Cu 1.78 -4.22 10.18; Cu -1.79 -4.22 10.18; Cu 1.78 -4.22 -10.18; Cu -1.79 -4.22 -10.18; Cu 3.57 -0.29 10.88; Cu -3.58 -0.29 10.88; Cu 3.57 -0.29 -10.89; Cu -3.58 -0.29 -10.89; Cu 0.00 -2.72 11.35; Cu 0.00 -2.72 -11.35; Cu 1.79 1.20 11.49; Cu -1.79 1.20 11.49; Cu 1.79 1.20 -11.49; Cu -1.79 1.20 -11.49; Cu 1.79 3.73 11.35; Cu -1.79 3.73 11.35; Cu 1.79 3.73 -11.35; Cu -1.79 3.73 -11.35; Cu 0.00 -5.24 11.49; Cu 0.00 -5.24 -11.49; Cu 1.79 -1.22 12.62; Cu -1.79 -1.22 12.62; Cu 0.00 2.55 12.62; Cu 1.79 -3.90 12.62; Cu -1.79 -3.90 12.62; Cu 0.00 5.22 12.62"}, "run_times": ["relaxations with the learned potential PET-MAD, which propose the guest's sites, 3 runs (108 to 150 atoms): 138 to 522 s each on 16 vCPUs (AMD EPYC).", "r²SCAN relaxation, 4 runs (108 to 109 atoms): 95 to 651 s each on 8 vCPUs (AMD EPYC, Intel Xeon).", "r²SCAN single point, with a search for lower electronic states, in the DFT code, 4 runs (108 to 150 atoms): 354 to 1,244 s each on 16 vCPUs (AMD EPYC, Intel Xeon).", "PBEsol stresses of the perfect crystal, for its lattice, in the DFT code (1 atoms): 4 s on 16 vCPUs (AMD EPYC).", "PBEsol single point, with a search for lower electronic states, in the DFT code, 2 runs (108 atoms): 319 to 572 s each on 8 vCPUs (AMD EPYC, AMD EPYC 9755).", "RPBE stresses of the perfect crystal, for its lattice, in the DFT code (1 atoms): 5 s on 16 vCPUs (AMD EPYC).", "RPBE single point, with a search for lower electronic states, in the DFT code, 2 runs (108 atoms): 466 to 869 s each on 8 vCPUs (AMD EPYC, Intel Xeon).", "r²SCAN relaxation, 13 runs (150 to 151 atoms): 112 to 697 s each on 16 vCPUs (AMD EPYC, AMD EPYC 9755, Intel Xeon, Intel Xeon 6975P-C).", "r²SCAN relaxation, 15 runs (150 to 151 atoms): 11 to 54 s each on one H100.", "r²SCAN single point, with a search for lower electronic states, in the DFT code, 10 runs (150 to 151 atoms): 46 to 71 s each on one H100.", "PBEsol single point, with a search for lower electronic states, in the DFT code, 3 runs (150 to 151 atoms): 27 to 37 s each on one H100.", "PBEsol single point, with a search for lower electronic states, in the DFT code, 2 runs (150 atoms): 21 to 34 s each on one H200.", "RPBE single point, with a search for lower electronic states, in the DFT code, 3 runs (150 to 151 atoms): 29 s each on one H100.", "RPBE single point, with a search for lower electronic states, in the DFT code, 2 runs (150 atoms): 21 to 28 s each on one H200.", "r²SCAN relaxation (150 atoms): 16 s on one H200."]}